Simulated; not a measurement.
{"formula": "CaEuSb", "space_group": "I4/mmm", "property": "magnetic ground state among collinear orders", "method": {"name": "r²SCAN+rVV10", "program": "dft", "known_error": "On compounds whose moments are Eu's in our tests, it told rightly whether a magnet has a net moment or is an antiferromagnet in 40 of 65, gave a net moment to 25 of the 51 antiferromagnets, and gave moments to all 6 that have no magnetic order. Its competing phases and elements may have used any of our builds. Put on one zero, their energies agreed within 0.13 meV per atom in nine of ten, but about one magnetic run in fifty ended in another state."}, "notes": ["The moments are spins alone, and a site's is that within a sphere whose radius is about 0.4 of its atom's shortest bond.", "The values with spin–orbit coupling rest on a further run, with no atom moved and the spins started along c. All the others leave it out.", "r²SCAN can make the volume of a compound of divalent Eu 5% too small."], "caution": "Some of these results are doubtful; see the notes after them.", "structure": {"cell": {"a": 4.76, "c": 17.107}, "sites": [["Ca", "4c", 0, 0.5, 0], ["Eu", "4e", 0, 0, 0.1758], ["Sb", "4e", 0, 0, 0.3673]], "relaxed_in": "r²SCAN+rVV10", "starting_structure": "a guess, made by putting other elements into another crystal's structure, and relaxing or resizing it with learned potentials"}, "values": {"magnetic_order": "antiferromagnetic", "kind_of_order_is_decided_in_this_method": true, "net_moment_μB_per_formula_unit": 0.0, "site_moments_μB": {"Eu": [6.96, -6.96], "Sb": [0.06, -0.06]}, "with_spin_orbit": {"sizes_of_spin_moments_μB": {"Eu": 6.93}}, "without_it_on_the_same_k_points": {"sizes_of_spin_moments_μB": {"Eu": 6.96}}, "list_of_orders": [{"order": "the ground state's order (spins opposed in none of the Eu–Eu pairs at 4.23 Å, none at 4.78 Å and all at 6.00 Å)", "energy_meV_per_magnetic_atom": -75}, {"order": "spins opposed in all of the Eu–Eu pairs at 4.23 Å, none at 4.78 Å and all at 6.00 Å", "energy_meV_per_magnetic_atom": -48}, {"order": "spins opposed in half of the Eu–Eu pairs at 4.23 Å, half at 4.78 Å and all at 6.00 Å", "energy_meV_per_magnetic_atom": -33}, {"order": "spins opposed in half of the Eu–Eu pairs at 4.23 Å, all at 4.78 Å and all at 6.00 Å", "energy_meV_per_magnetic_atom": -28}, {"order": "parallel spins", "energy_meV_per_magnetic_atom": 0}]}, "ground_state": {"method": "r²SCAN+rVV10", "program": "dft", "energy_above_hull_meV_per_atom": 0}, "notes_on_the_results": {"notes": ["By their coarse meshes of k-points, the list's energies can be several meV off.", "Spins are parallel out to 4.76 Å, and opposed in all of the Eu–Eu pairs at 6.01 Å and in none at 6.73 Å. The spins form (001) layers 2.5 to 6.0 Å apart, two up and two down.", "This is the lowest state found from eight collinear starts. The list's distances and energies, per Eu, are from rougher runs with fewer k-points, on the structure relaxed from parallel spins. With the two compared states relaxed and with the full k-points, this state lies 76 meV per Eu below parallel spins. The list leaves out further states, from +7.9 up.", "r²SCAN puts europium's filled 4f states too high, which often closes a gap. In that functional the crystal's electrons nearly fill whole bands, so the real one may well be a semiconductor.", "Spin–orbit coupling takes the ground state's density of states at the Fermi level from 0.30 to 0.80 per eV per atom. So large a change may come from a sharp peak, and is then unreliable.", "r²SCAN+rVV10 can choose the wrong magnetic order in a metal."]}}